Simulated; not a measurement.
{"reaction": "Ru(acac)2(CO)2 + SiH4 → Ru(SiH3)(acac)(CO)2 + Hacac", "what": "Silylation in the gas: the SiH3 of SiH4 takes the place of acac on Ru, and that leaves with its H.", "abbreviations": {"Hacac": "acetylacetone (enol), C5H8O2", "acac": "acetylacetonate, C5H7O2"}, "about": "One reaction of two uncharged molecules in the gas. The first is a precursor for atomic layer or chemical vapour deposition, a fragment of one or the product of its earlier exchanges, and the other a co-reactant, etchant, by-product or radical that it may meet. Such reactions run where doses overlap, and are only analogues of those on a surface. The reaction was listed by rule, so the same pair may react faster in another way, and its molecules may never have been made. Each is taken as a monomer, though some, such as BH3 and many of Al's, dimerise. Formulas show which atoms are joined, and no multiple bonds.", "method": {"program": "PySCF 2.15.1, in Gaussian basis sets with density fitting. Elements beyond Kr have scalar-relativistic core potentials, and lighter ones no relativity.", "search": "The learned potential OrbMol-v2 searched each molecule's shapes, conformers and spins. It sought the path from random guesses with the bonds half made, and by drawing the free molecules together, and followed each saddle down on both sides. Isomers of one complex are taken to interconvert freely.", "structures": "The lowest few forms of each molecule and the lowest path's saddles were relaxed in ωB97X-D3(BJ), in def2-TZVP with def2-SVP on C and H. So were that path's intermediates, and the reactants' complex and the deepest one where the potential binds them by over 34 kJ/mol, in one whole spin. That functional also gave the harmonic vibrations (by finite differences), the dipoles, the Mayer bond orders and the Hirshfeld charges, whose free atoms are spherical, spin-restricted Hartree–Fock ones.", "energies": "Single points on those structures in def2-TZVPD, with no counterpoise correction. ωB97M-V is the main method, and each molecule has the spin that is lowest in it. Open shells are unrestricted, and so is a singlet saddle, pair's complex or molecule with a partly filled d shell, where ωB97X-D3(BJ) finds that lower. Those states were tested for stability only in that functional, from which the others start. The d⁰ molecules of Cr, Ru and Os were tested too, unless a doubt says otherwise, but are taken as open shells only where all four functionals prefer that by 8 kJ/mol or more, since exact exchange favours it. Other singlet molecules are restricted and untested. r²SCAN has no exact exchange, and usually puts barriers too low. Spin–orbit coupling is left out, but for the levels of free O, OH and halogen atoms, which are from separate first-order PBE0 runs in our DFT code.", "thermal_terms": "Ideal gases at 1 bar, of rigid rotors with unscaled harmonic vibrations, each in one conformer. The entropy of modes under about 100 cm⁻¹ is damped by Grimme's formula. All the methods share these terms.", "rates": "Transition-state theory from the free reactants over each saddle, with Eckart's tunnelling. That is in series with their meeting, as hard spheres 5 Å across, and with the products' parting, by detailed balance with such a meeting (or for a single product, with its falling apart at kT/h). They're forward rates, in the limit of high pressure, with any complex in a steady state. An error of 10 kJ/mol changes one eightfold at 300 °C. The shared entropies' error can be tenfold too, and isn't in the spread."}, "known_errors": ["Against measurements on small molecules, ωB97M-V missed three of our five marks. Its reaction enthalpies are off by 7 kJ/mol on average (8%) in 27 cases with no transition metal, which passed, and by 20 (24%) in 14 with one, which missed. Its 16 rates of abstraction are off threefold on average, which passed. Its 12 other rates are off twentyfold, and their changes between like cases by 106%, which missed. The worst are its only two of transition metals: Ti(NMe2)4 with NH3 is ten million times too slow, for no known reason, and Fe(CO)4 with H2, which changes spin, 20,000 times too fast. Its 20 activation energies are off by 7 kJ/mol (42%), which missed. In that order CCSD(T), which lacks that Ti case, is off by 6%, 16%, elevenfold, eightfold and 21%. Four more cases have no calculated rate. Nearly all the rates are of silanes and germanes, and none is of Mo, W, Ru, Rh or Ir, nor of an exchange between centres, a silylation, an addition to an oxo or a transfer of O.", "In 47 random cases with a rate, most of them small, a separate search from other random starts gave one over ten times higher in 1 (2%), by 300,000 times, and over ten times lower in 2.", "DFT refines only the potential's lowest saddle for a stage, unless that fails. "], "molecules": {"Ru(acac)2(CO)2": {"spin": "singlet", "reacting_bonds": ["Ru–O 2.05 Å, order 0.52; summed over that group's 2 donor atoms, 0.96"], "charges_e": ["Ru +0.45"], "dipole_D": 2.99, "symmetry_number": 2}, "SiH4": {"spin": "singlet", "reacting_bonds": ["H–Si 1.48 Å, order 0.96"], "dipole_D": 0.0, "symmetry_number": 12}, "Ru(SiH3)(acac)(CO)2": {"spin": "singlet", "reacting_bonds": ["Ru–Si 2.30 Å, order 1.08"], "charges_e": ["Ru +0.31"], "dipole_D": 3.97, "symmetry_number": 1}, "Hacac": {"spin": "singlet", "reacting_bonds": ["H–O 1.01 Å, order 0.86"], "dipole_D": 3.23, "symmetry_number": 1}}, "reaction_enthalpy_at_298_K_kJ_mol": {"ωB97M-V": 20.3, "PW6B95-D3(BJ)": 5.0, "PBE0-D3(BJ)": -9.2, "r²SCAN-D4": 14.9, "range": "29.5 kJ/mol, 239% of their mean size", "signs": "differ"}, "of_which_zero_point_kJ_mol": 9.1, "reaction_entropy_at_298_K_J_mol_K": 58.9, "ωB97M-V_reaction_free_energy_at_1_bar_kJ_mol": {"100 °C": -2.1, "200 °C": -8.6, "300 °C": -15.1, "400 °C": -21.7}, "paths": [{"whole_spin": "singlet", "tries": 160, "path": "The lowest found. A lower one may exist.", "stages": [{"saddle_between": "the reactants' complex and the products' complex, by descents on the potential, whose saddle is like this one", "imaginary_mode_cm-1": "871i", "enthalpy_over_the_free_reactants_at_298_K_kJ_mol": {"ωB97M-V": 95.4, "PW6B95-D3(BJ)": 93.2, "PBE0-D3(BJ)": 75.4, "r²SCAN-D4": 80.4, "range": "20.0 kJ/mol, 23% of their mean size", "signs": "agree"}, "of_which_zero_point_kJ_mol": 0.0, "entropy_at_298_K_J_mol_K": -148.0, "parting": ["Ru–O 2.08 Å, order 0.45; summed over that group's 2 donor atoms, 0.48", "H–Si 1.83 Å, order 0.23"], "forming": ["Ru–Si 2.46 Å, order 0.76", "H–O 1.44 Å, order 0.27"], "other_bonds_between_the_two": ["Ru–H 1.74 Å, order 0.37"], "charge_on_the_first_reactants_atoms_e": 0.05, "structure_Å": "Ru 0.00 0.00 0.00; C 1.28 1.56 3.71; H 0.99 2.32 4.44; H 2.37 1.47 3.70; H 0.88 0.58 4.01; C 0.81 1.88 2.31; O 1.11 1.00 1.44; C 0.16 3.11 2.08; H -0.01 3.74 2.95; C -0.14 3.67 0.82; C -0.66 5.09 0.76; H -0.04 5.67 0.05; H -0.66 5.59 1.74; H -1.68 5.07 0.36; O -0.01 3.09 -0.29; C 2.47 -3.12 1.83; H 2.38 -3.70 2.75; H 2.56 -3.79 0.96; H 3.40 -2.52 1.87; C 1.31 -2.18 1.61; O 1.33 -1.55 0.52; C 0.31 -2.10 2.60; H 0.43 -2.73 3.48; C -0.86 -1.32 2.54; C -1.86 -1.40 3.67; H -1.99 -0.39 4.10; H -2.83 -1.71 3.26; H -1.55 -2.10 4.46; O -1.19 -0.52 1.61; C 1.12 0.59 -1.40; O 1.81 0.95 -2.23; C -0.90 -1.12 -1.19; O -1.42 -1.84 -1.91; Si -2.11 1.21 -0.37; H -2.46 2.14 0.73; H -0.34 1.69 -0.25; H -2.28 1.90 -1.68; H -3.10 0.11 -0.34"}], "lowest_complexes_found": [{"what": "the products' complex", "enthalpy_over_the_free_reactants_at_298_K_kJ_mol": {"ωB97M-V": -26.0, "PW6B95-D3(BJ)": -26.4, "PBE0-D3(BJ)": -41.4, "r²SCAN-D4": -30.2, "range": "15.4 kJ/mol, 50% of their mean size", "signs": "agree"}, "entropy_at_298_K_J_mol_K": -128.5, "parting": ["Ru–O 2.16 Å, order 0.20", "H–Si 3.71 Å, order 0.00"], "forming": ["Ru–Si 2.36 Å, order 0.97", "H–O 1.00 Å, order 0.88"], "charge_on_the_first_reactants_atoms_e": 0.02}]}], "rates": {"°C": [100, 200, 300, 400], "log10_rate_constant_cm3_per_molecule_and_s": {"ωB97M-V": [-27.3, -24.3, -22.4, -20.9], "PW6B95-D3(BJ)": [-27.0, -24.1, -22.2, -20.8], "PBE0-D3(BJ)": [-24.5, -22.1, -20.5, -19.4], "r²SCAN-D4": [-25.2, -22.7, -21.0, -19.8], "range": [2.8, 2.2, 1.9, 1.5]}, "ωB97M-V_log10_chance_per_collision": [-17.9, -15.0, -13.1, -11.7], "ωB97M-V_limited_at_300_°C_by": "a saddle", "ωB97M-V_tunnelling_factor_at_the_highest_saddle": [1.7, 1.4, 1.2, 1.2]}, "doubts": ["Some of these results are doubtful; see the notes after them."], "notes_on_the_results": {"doubts": ["On the potential the singlet saddle's descent towards the reactants stops in a strained form, about 83 kJ/mol over them. The way between the two wasn't sought, so the barrier may be higher."]}, "run_times": ["search over shapes, conformers and spins, with the learned potential OrbMol-v2 (33 atoms): 311 s on 16 vCPUs (AMD EPYC).", "ωB97X-D3(BJ) relaxations and vibrations, and single points in four functionals, in PySCF (33 atoms): 7,561 s on 32 vCPUs (AMD EPYC).", "search over shapes, conformers and spins, with the learned potential OrbMol-v2, 3 runs (5 to 23 atoms): 13 to 166 s each on 4 vCPUs (AMD EPYC, Intel Xeon).", "ωB97X-D3(BJ) relaxations and vibrations, and single points in four functionals, in PySCF (5 atoms): 24 s on 4 vCPUs (AMD EPYC).", "ωB97X-D3(BJ) relaxations and vibrations, and single points in four functionals, in PySCF (23 atoms): 3,893 s on 16 vCPUs (AMD EPYC).", "ωB97X-D3(BJ) relaxations and vibrations, and single points in four functionals, in PySCF (15 atoms): 399 s on 8 vCPUs (AMD EPYC).", "search for a reaction's path, with the learned potential OrbMol-v2, 2 runs (38 atoms): 2,024 to 2,299 s each on 16 vCPUs (AMD EPYC).", "ωB97X-D3(BJ) saddle search and vibrations, and single points in four functionals, in PySCF (38 atoms): 8,811 s on 32 vCPUs (AMD EPYC).", "ωB97X-D3(BJ) relaxation of a complex, its vibrations, and single points in four functionals, in PySCF (38 atoms): 13,621 s on 32 vCPUs (AMD EPYC)."]}